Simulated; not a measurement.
{"title": "A metal's adatom takes a ligand from the terrace and desorbs (the metal and its face: Cu on Cu(111); the element that it takes: F; the atoms of that element that it already has: 1; its other ligands, which are O atoms: 0; the atoms of that element on the cell's terrace: 9)", "sort": "a metal's adatom takes a ligand from the terrace and desorbs", "series": [{"series": "A metal's adatom takes a ligand from the terrace and desorbs (the element that it takes: F; the atoms of that element that it already has: 1; its other ligands, which are O atoms: 0; the atoms of that element on the cell's terrace: 9)", "what_changes": "the metal and its face", "here": "Cu on Cu(111)"}, {"series": "A metal's adatom takes a ligand from the terrace and desorbs (the metal and its face: Cu on Cu(111); the atoms of that element that it already has: 1; its other ligands, which are O atoms: 0; the atoms of that element on the cell's terrace: 9)", "what_changes": "the element that it takes", "here": "F"}, {"series": "A metal's adatom takes a ligand from the terrace and desorbs (the metal and its face: Cu on Cu(111); the element that it takes: F; the atoms of that element that it already has: 1; its other ligands, which are O atoms: 0)", "what_changes": "the atoms of that element on the cell's terrace", "here": 9}], "method": "The structures were to be converged with r²SCAN+rVV10 on a slab, in the DFT code, after any search for them with a learned potential.", "no_result": "The step wasn't searched, since in a learned potential none of 192 starts relaxed to such a site. DFT didn't test that.", "run_times": ["search for an adatom's site with the learned potential PET-MAD and D3(BJ), 2 runs (75 atoms): 863 to 882 s each on 16 vCPUs (AMD EPYC).", "r²SCAN+rVV10 relaxations of a molecule in the DFT code, from several shapes and spins (3 atoms): 3,458 s on 8 vCPUs (Intel Xeon)."]}